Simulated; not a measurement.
{"formula": "Sb4S3", "space_group": "R-3m", "property": "Bader charges", "method": {"name": "r²SCAN+rVV10, with Bader's analysis of the density", "program": "our DFT code", "known_error": "In our tests on over 100 crystals, our DFT code's and VASP's mean charges of an element differed by 0.01 e in the median, and by about 0.3 e at most, in perchlorates, where our DFT code's match a calculation with all the electrons."}, "notes": ["Sites are numbered by element in the order of the structure's list, and are given only where an element's atoms differ by 0.05 e or more.", "A Bader charge is not an oxidation state: in a salt it's usually smaller, and in an alloy it also counts how the atoms share the space.", "Our own script averages the atoms' charges, and gives any maximum of the density on a bond between two like atoms of a non-metal or metalloid to those atoms.", "Electrons between the atoms, as in an electride, count as an atom's unless the density has a maximum there.", "The values leave out spin–orbit coupling."], "caution": "The crystal's structure or ground state is in some doubt; see the notes after the results.", "values": {"mean_charges_e": {"Sb": 0.63, "S": -0.84}, "charges_of_unlike_sites_e": {"Sb1": 1.22, "Sb2": -0.01, "Sb3": 1.21, "Sb4": 0.12, "S1": -0.83, "S2": -0.77, "S3": -0.93}, "mean_basin_volumes_Å3": {"Sb": 26.0, "S": 27.0}}, "structure": {"cell": {"a": 4.022, "c": 79.321}, "sites": [["Sb", "6c", 0, 0, 0.0342], ["Sb", "6c", 0, 0, 0.1834], ["Sb", "6c", 0, 0, 0.2554], ["Sb", "6c", 0, 0, 0.4627], ["S", "6c", 0, 0, 0.0954], ["S", "6c", 0, 0, 0.3161], ["S", "6c", 0, 0, 0.3898]], "relaxed_in": "r²SCAN+rVV10", "starting_structure": "a guess, made by putting other elements into another crystal's structure, and relaxing or resizing it with learned potentials"}, "ground_state": {"method": "r²SCAN+rVV10", "program": "our DFT code", "energy_above_hull_meV_per_atom": 77, "magnetic_order": "none"}, "notes_on_the_results": {"notes": ["The remaining notes are on the crystal's structure and ground state.", "Learned potentials relaxed some other structures of this formula and put them higher, and DFT didn't calculate them, so one may still be lower."]}, "run_times": {"this_property": ["Our DFT code, r²SCAN+rVV10 single point with Bader charges (14 atoms, 361 k-points): 20 s on 16 vCPUs (AMD EPYC)."]}}